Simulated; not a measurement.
{"material": "R3m BaTiO₃(11-20) on C2/m Sb₂AsS₂(20-1)", "family": "junctions of semiconductors and insulators", "design": {"substrate": "Sb2AsS2", "film": "BaTiO3 R3m", "fit": 1}, "method": "One abrupt interface between two stoichiometric slabs in vacuum, at 0 K, with the film strained to the substrate. Indices are on the axes of each space group's standard setting. Each crystal was relaxed beforehand in r²SCAN+rVV10 in VASP. The learned potential PET-MAD ranked its faces and endings, and with D3 chose the arrangement, and but for magnetic metals and some other magnets set the film's thinning and inner displacements and each slab's far face, which DFT holds as they are. r²SCAN+rVV10 in our DFT code (PAW, 480 eV, dipole correction) relaxed up to 6 Å on each side of the interface, and the same atoms of each slab alone, for up to three pairs of endings. The values are those of the pair with the highest work of separation less the cost of its two cuts, which is the potential's less what the bare slabs gain in DFT. Band edges are those of the unstrained bulk crystals in HSE06, plus any spin–orbit shift from r²SCAN in VASP, lined up by the atoms' potentials in each slab's middle, and followed to the interface along any field there.", "check_against_measurements": {"summary": "The valence offsets were compared with published measurements on 103 pairs, whatever face was measured, and the conduction offsets on 40, many of them derived from measured gaps. They were 0.91 and 0.93 eV off (root mean square). Half of the valence offsets were within 0.38 eV, but 19 missed by over 1 eV, and the worst by 3.9 eV. Sorted afterwards, those with a face that is said to be made neutral by a partly filled plane, or with a warning of a field, did no better than predicting no change, and those with a gap of over 6 eV were about 1.2 eV off. The work and the dipole are unchecked. About a fifth of the library was added after this comparison: most of its magnets, ordered alloys and semimetals, every crystal of over 24 atoms, and those with Pr, Nd or a noble gas.", "properties": {"valence offset": {"bar": "missed, with a mean error in a change of 0.92 eV, against a bar of 0.35 and 1.76 for predicting no change", "least_change_taken_as_resolved": "0.95 eV"}, "conduction offset": {"bar": "missed, with a mean error in a change of 0.70 eV, against a bar of 0.35 and 1.42 for predicting no change", "least_change_taken_as_resolved": "0.95 eV"}}}, "known_limit": "Our DFT code often warns that a k-mesh, which is shifted off Γ, lacks the crystal's symmetry. For 107 bulk crystals with that warning, the HSE06 gaps were within 0.1 eV of VASP's. Its effect on the slabs is untested.", "warnings": ["Nothing tests how far the two crystals would react in time, or whether this interface could be grown. Other faces, endings or oxygen contents can give very different values."], "caution": "Some of these results are doubtful; see the notes after them.", "substrate": {"formula": "Sb2AsS2", "space_group": "C2/m", "lattice_lengths_A": [10.871, 3.943, 12.561], "face": "(20-1)", "cells_in_the_ending": 1, "outer_planes_before_relaxing": "Sb₂AsS, S at 0.5 Å, SbAsS₂ at 2.6 Å, Sb at 2.9 Å", "on_the_relaxed_bare_face": "each element's outermost atom lies at a depth of 0.0 Å for Sb, 0.2 Å for As and 0.2 Å for S", "hse06_gap_eV": 0.61, "r2scan_rvv10_gap_without_spin_orbit_coupling_eV": 0.35, "spin_orbit_coupling_included": true, "bare_ionisation_energy_eV": 4.53, "bare_electron_affinity_eV": 3.92}, "film": {"formula": "BaTiO3", "space_group": "R3m", "lattice_lengths_A": [5.654, 5.654, 6.944], "face": "(11-20)", "cells_in_the_ending": 1, "outer_planes_before_relaxing": "O, BaTiO at 1.4 Å, O₂ at 2.8 Å (the cut goes through a plane of O₂, and leaves it partly filled, with O)", "on_the_relaxed_bare_face": "each element's outermost atom lies at a depth of 0.0 Å for O, 1.1 Å for Ba and 1.2 Å for Ti", "note": "The lattice lengths are the unstrained crystal's, and the bare levels the strained film's.", "hse06_gap_eV": 3.67, "r2scan_rvv10_gap_without_spin_orbit_coupling_eV": 2.6, "spin_orbit_coupling_included": true, "bare_ionisation_energy_eV": 7.07, "bare_electron_affinity_eV": 3.41}, "fit": "4 cells of BaTiO₃(11-20) on 2 of Sb₂AsS₂(20-1), with [1-10-1] along [010], in 90.2 Å² and 240 atoms; the film is strained by +1.0% and −1.5% in the plane and +1.0% along its normal", "values": {"valence_offset_eV": -3.09, "conduction_offset_eV": -0.03, "work_of_separation_J_per_m2": 0.51, "shortest_distance_across_A": 2.3, "interface_dipole_eV": -0.54, "alignment": "between types I and II, as the two conduction edges are nearly level"}, "standard_errors": {}, "definitions": {"valence_offset_eV": "The film's valence edge less the substrate's.", "conduction_offset_eV": "The film's conduction edge less the substrate's.", "work_of_separation_J_per_m2": "The energy to part the interface into two relaxed slabs, with the film still strained.", "shortest_distance_across_A": "The shortest distance between an atom of the substrate and one of the film.", "interface_dipole_eV": "How far joining raises the film's levels against the substrate's, from where a common vacuum level puts them."}, "search": ["the learned potential PET-MAD, with D3's dispersion, relaxed 32 placings, and has a work of separation of 0.57 J/m² for this one", "Sb₂AsS₂ ends, before relaxing and in one cell of its face, in Sb₂AsS, S at 0.5 Å, SbAsS₂ at 2.6 Å, Sb at 2.9 Å", "BaTiO₃ ends, before relaxing and in one cell of its face, in O, BaTiO at 1.4 Å, O₂ at 2.8 Å (the cut goes through a plane of O₂, and leaves it partly filled, with O)"], "other_endings": [], "bonding": "shortest distance across 2.30 Å (O–Sb, the film's atom first); contacts within 1.17 times their covalent radii and 0.7 Å of both atoms' shortest: O–Sb 1.1 per nm² at 2.30 Å, Ba–S 2.2 per nm² at 3.45–3.57 Å, Ba–Sb 1.1 per nm² at 3.54 Å", "structure": {"cell_A": [[3.943, 0.0, 0.0], [0.0, 22.874, 0.0], [0.0, 0.0, 60.48]], "symbols": "Sb S As Sb S S Sb As S Sb Sb S As Sb S S Sb As S Sb Sb S As Sb S S Sb As S Sb Sb S As Sb S S Sb As S Sb Sb S As Sb S S Sb As S Sb Sb S As Sb S S Sb As S Sb Sb S As Sb S S Sb As S Sb Sb S As Sb S S Sb As S Sb Sb S As Sb S S Sb As S Sb Sb S As Sb S S Sb As S Sb O Ba Ti O O O Ba Ti O O O Ba Ti O O O Ba Ti O O O Ba Ti O O O Ba Ti O O O Ba Ti O O O Ba Ti O O O Ba Ti O O O Ba Ti O O O Ba Ti O O O Ba Ti O O O Ba Ti O O O Ba Ti O O O Ba Ti O O O Ba Ti O O O Ba Ti O O O Ba Ti O O O Ba Ti O O O Ba Ti O O O Ba Ti O O O Ba Ti O O O Ba Ti O O O Ba Ti O O O Ba Ti O O O Ba Ti O O O Ba Ti O O O Ba Ti O O", "substrate_atoms": 100, "positions_from_the_learned_potential_A": [[1.97, 3.24, 7.2], [0.0, 0.34, 7.38], [3.94, 5.05, 7.39], [0.0, 9.79, 7.39], [1.97, 7.94, 7.63], [1.97, 2.51, 9.55], [3.94, 0.66, 9.79], [3.94, 5.41, 9.79], [0.0, 10.1, 9.81], [1.97, 7.23, 10.02], [0.0, 3.34, 12.57], [1.97, 0.44, 12.81], [1.97, 5.16, 12.82], [1.97, 9.87, 12.83], [3.94, 8.03, 13.09], [3.94, 2.62, 14.97], [1.97, 0.78, 15.23], [1.97, 5.49, 15.24], [1.97, 10.21, 15.25], [3.94, 7.31, 15.49], [1.97, 3.45, 18.0], [0.0, 0.55, 18.24], [3.94, 5.27, 18.25], [3.94, 9.98, 18.26], [1.97, 8.14, 18.52], [1.97, 2.74, 20.4], [3.94, 0.89, 20.66], [3.94, 5.6, 20.67], [3.94, 10.32, 20.68], [1.97, 7.43, 20.92], [0.0, 3.56, 23.44], [1.97, 0.66, 23.68], [1.97, 5.38, 23.69], [1.97, 10.1, 23.7], [3.94, 8.25, 23.96], [3.94, 2.85, 25.84], [1.97, 1.0, 26.1], [1.97, 5.72, 26.1], [1.97, 10.43, 26.12], [3.94, 7.54, 26.35], [1.99, 3.53, 28.9], [0.01, 0.7, 29.0], [0.02, 5.34, 29.16], [3.91, 10.24, 29.29], [1.95, 8.34, 29.36], [1.99, 2.82, 31.29], [0.02, 0.97, 31.44], [0.02, 5.74, 31.56], [3.94, 10.57, 31.76], [1.98, 7.55, 31.7], [3.94, 14.67, 7.2], [1.97, 11.78, 7.38], [1.97, 16.48, 7.39], [1.97, 21.23, 7.39], [0.0, 19.38, 7.63], [0.0, 13.94, 9.55], [1.97, 12.09, 9.79], [1.97, 16.85, 9.79], [1.98, 21.53, 9.81], [3.94, 18.67, 10.02], [1.97, 14.77, 12.57], [0.0, 11.88, 12.81], [3.94, 16.59, 12.82], [3.94, 21.31, 12.83], [1.97, 19.46, 13.09], [1.97, 14.06, 14.97], [3.94, 12.22, 15.23], [3.94, 16.93, 15.24], [3.94, 21.65, 15.25], [1.97, 18.75, 15.49], [0.0, 14.88, 18.0], [1.97, 11.99, 18.24], [1.97, 16.71, 18.25], [1.97, 21.42, 18.26], [3.94, 19.57, 18.52], [3.94, 14.17, 20.4], [1.97, 12.33, 20.66], [1.97, 17.04, 20.67], [1.97, 21.76, 20.68], [3.94, 18.86, 20.92], [1.97, 15.0, 23.44], [0.0, 12.1, 23.68], [3.94, 16.82, 23.69], [3.94, 21.53, 23.7], [1.97, 19.69, 23.96], [1.97, 14.29, 25.84], [3.94, 12.44, 26.1], [3.94, 17.15, 26.1], [3.94, 21.87, 26.12], [1.97, 18.98, 26.35], [0.02, 15.15, 28.86], [1.92, 12.19, 29.22], [1.99, 16.96, 29.16], [1.96, 21.49, 29.04], [0.01, 19.71, 29.04], [3.89, 14.5, 31.25], [1.66, 12.64, 31.64], [1.99, 17.31, 31.56], [1.98, 21.81, 31.53], [0.02, 19.17, 31.63], [0.09, 7.84, 53.28], [2.05, 9.26, 52.22], [0.08, 6.62, 52.04], [2.06, 6.21, 52.13], [0.09, 7.74, 50.62], [0.09, 4.8, 50.73], [2.05, 6.39, 49.23], [0.05, 3.63, 49.29], [2.07, 9.18, 49.28], [0.09, 4.86, 47.87], [0.09, 7.72, 47.82], [2.05, 9.27, 46.42], [0.05, 6.51, 46.41], [2.08, 6.32, 46.42], [0.09, 7.72, 45.02], [0.09, 4.86, 44.96], [2.05, 6.42, 43.56], [0.05, 3.65, 43.56], [2.08, 9.18, 43.56], [0.09, 4.86, 42.16], [0.09, 7.72, 42.11], [2.05, 9.27, 40.71], [0.05, 6.51, 40.7], [2.08, 6.32, 40.71], [0.1, 7.75, 39.33], [0.09, 4.89, 39.18], [2.04, 6.39, 37.9], [0.03, 3.64, 37.79], [2.09, 9.19, 37.83], [0.09, 4.78, 36.32], [0.09, 7.71, 36.53], [2.05, 9.28, 34.8], [0.08, 6.58, 35.12], [2.05, 6.22, 35.0], [0.08, 7.8, 33.87], [0.09, 13.55, 53.28], [2.05, 14.98, 52.22], [0.08, 12.34, 52.04], [2.06, 11.93, 52.13], [0.09, 13.46, 50.62], [0.09, 10.52, 50.73], [2.05, 12.1, 49.23], [0.05, 9.35, 49.29], [2.07, 14.9, 49.28], [0.09, 10.58, 47.87], [0.09, 13.44, 47.82], [2.05, 14.99, 46.42], [0.05, 12.22, 46.41], [2.08, 12.04, 46.42], [0.09, 13.44, 45.02], [0.09, 10.58, 44.96], [2.05, 12.13, 43.56], [0.05, 9.36, 43.56], [2.08, 14.9, 43.56], [0.09, 10.58, 42.16], [0.09, 13.44, 42.11], [2.05, 14.99, 40.71], [0.05, 12.22, 40.7], [2.08, 12.04, 40.71], [0.1, 13.48, 39.31], [0.09, 10.62, 39.2], [2.04, 12.1, 37.91], [0.03, 9.34, 37.83], [2.1, 14.91, 37.81], [0.1, 10.51, 36.36], [0.1, 13.44, 36.51], [2.07, 14.94, 34.7], [0.07, 12.25, 35.17], [2.08, 11.94, 35.05], [0.13, 13.39, 33.82], [0.09, 19.27, 53.28], [2.05, 20.7, 52.22], [0.08, 18.06, 52.04], [2.06, 17.65, 52.13], [0.09, 19.17, 50.62], [0.09, 16.24, 50.73], [2.05, 17.82, 49.23], [0.05, 15.07, 49.29], [2.07, 20.62, 49.28], [0.09, 16.3, 47.87], [0.09, 19.16, 47.82], [2.05, 20.71, 46.42], [0.05, 17.94, 46.41], [2.08, 17.75, 46.42], [0.09, 19.16, 45.02], [0.09, 16.3, 44.96], [2.05, 17.85, 43.56], [0.05, 15.08, 43.56], [2.08, 20.61, 43.56], [0.09, 16.3, 42.16], [0.09, 19.16, 42.11], [2.05, 20.71, 40.71], [0.05, 17.94, 40.7], [2.08, 17.75, 40.71], [0.09, 19.18, 39.32], [0.1, 16.32, 39.18], [2.04, 17.81, 37.93], [0.02, 15.04, 37.81], [2.08, 20.6, 37.81], [0.11, 16.21, 36.3], [0.09, 19.13, 36.51], [2.05, 20.66, 34.87], [0.05, 17.92, 35.21], [2.09, 17.64, 35.07], [0.12, 19.11, 33.83], [0.09, 2.12, 53.28], [2.05, 3.54, 52.22], [0.08, 0.9, 52.04], [2.06, 0.5, 52.13], [0.09, 2.02, 50.62], [0.09, 21.96, 50.73], [2.05, 0.67, 49.23], [0.05, 20.79, 49.29], [2.07, 3.46, 49.28], [0.09, 22.02, 47.87], [0.09, 2.0, 47.82], [2.05, 3.56, 46.42], [0.05, 0.79, 46.41], [2.08, 0.6, 46.42], [0.09, 2.0, 45.02], [0.09, 22.02, 44.96], [2.05, 0.7, 43.56], [0.05, 20.8, 43.56], [2.08, 3.46, 43.56], [0.09, 22.02, 42.16], [0.09, 2.0, 42.11], [2.05, 3.56, 40.71], [0.05, 0.79, 40.7], [2.08, 0.6, 40.71], [0.09, 2.01, 39.32], [0.09, 22.04, 39.19], [2.05, 0.69, 37.9], [0.04, 20.79, 37.83], [2.08, 3.46, 37.81], [0.09, 21.92, 36.34], [0.09, 1.98, 36.51], [2.06, 3.56, 34.69], [0.08, 0.84, 35.14], [2.06, 0.47, 35.02], [0.09, 2.03, 33.83]], "relaxed_positions_A": [[1.97, 3.24, 7.2], [0.0, 0.34, 7.38], [3.94, 5.05, 7.39], [0.0, 9.79, 7.39], [1.97, 7.94, 7.63], [1.97, 2.51, 9.55], [3.94, 0.66, 9.79], [3.94, 5.41, 9.79], [0.0, 10.1, 9.81], [1.97, 7.23, 10.02], [0.0, 3.34, 12.57], [1.97, 0.44, 12.81], [1.97, 5.16, 12.82], [1.97, 9.87, 12.83], [3.94, 8.03, 13.09], [3.94, 2.62, 14.97], [1.97, 0.78, 15.23], [1.97, 5.49, 15.24], [1.97, 10.21, 15.25], [3.94, 7.31, 15.49], [1.97, 3.45, 18.0], [0.0, 0.55, 18.24], [3.94, 5.27, 18.25], [3.94, 9.98, 18.26], [1.97, 8.14, 18.52], [1.97, 2.74, 20.4], [3.94, 0.89, 20.66], [3.94, 5.6, 20.67], [3.94, 10.32, 20.68], [1.97, 7.43, 20.92], [0.0, 3.56, 23.44], [1.97, 0.66, 23.68], [1.97, 5.38, 23.69], [1.97, 10.1, 23.7], [3.94, 8.25, 23.96], [3.94, 2.85, 25.84], [1.97, 1.0, 26.1], [1.97, 5.72, 26.1], [1.97, 10.43, 26.12], [3.94, 7.54, 26.35], [1.98, 3.58, 28.92], [0.0, 0.73, 29.04], [0.01, 5.38, 29.22], [3.89, 10.23, 29.31], [1.95, 8.32, 29.4], [1.98, 2.86, 31.3], [0.01, 1.0, 31.46], [0.01, 5.74, 31.62], [3.93, 10.58, 31.77], [1.98, 7.56, 31.73], [3.94, 14.67, 7.2], [1.97, 11.78, 7.38], [1.97, 16.48, 7.39], [1.97, 21.23, 7.39], [0.0, 19.38, 7.63], [0.0, 13.94, 9.55], [1.97, 12.09, 9.79], [1.97, 16.85, 9.79], [1.98, 21.53, 9.81], [3.94, 18.67, 10.02], [1.97, 14.77, 12.57], [0.0, 11.88, 12.81], [3.94, 16.59, 12.82], [3.94, 21.31, 12.83], [1.97, 19.46, 13.09], [1.97, 14.06, 14.97], [3.94, 12.22, 15.23], [3.94, 16.93, 15.24], [3.94, 21.65, 15.25], [1.97, 18.75, 15.49], [0.0, 14.88, 18.0], [1.97, 11.99, 18.24], [1.97, 16.71, 18.25], [1.97, 21.42, 18.26], [3.94, 19.57, 18.52], [3.94, 14.17, 20.4], [1.97, 12.33, 20.66], [1.97, 17.04, 20.67], [1.97, 21.76, 20.68], [3.94, 18.86, 20.92], [1.97, 15.0, 23.44], [0.0, 12.1, 23.68], [3.94, 16.82, 23.69], [3.94, 21.53, 23.7], [1.97, 19.69, 23.96], [1.97, 14.29, 25.84], [3.94, 12.44, 26.1], [3.94, 17.15, 26.1], [3.94, 21.87, 26.12], [1.97, 18.98, 26.35], [0.0, 15.16, 28.82], [1.92, 12.17, 29.23], [1.98, 16.96, 29.17], [1.94, 21.54, 29.04], [-0.01, 19.73, 29.07], [3.87, 14.48, 31.21], [1.69, 12.66, 31.63], [1.97, 17.29, 31.58], [1.96, 21.84, 31.52], [0.0, 19.16, 31.6], [0.09, 7.82, 53.31], [2.06, 9.25, 52.25], [0.08, 6.61, 52.07], [2.07, 6.2, 52.16], [0.09, 7.73, 50.65], [0.09, 4.79, 50.76], [2.05, 6.37, 49.26], [0.06, 3.62, 49.32], [2.08, 9.17, 49.31], [0.1, 4.85, 47.9], [0.09, 7.71, 47.84], [2.05, 9.26, 46.44], [0.05, 6.49, 46.44], [2.09, 6.31, 46.44], [0.1, 7.71, 45.04], [0.09, 4.85, 44.99], [2.05, 6.4, 43.59], [0.05, 3.63, 43.59], [2.09, 9.16, 43.59], [0.1, 4.85, 42.19], [0.09, 7.71, 42.13], [2.05, 9.26, 40.73], [0.05, 6.49, 40.73], [2.09, 6.31, 40.73], [0.1, 7.75, 39.37], [0.1, 4.89, 39.23], [2.05, 6.38, 37.92], [0.04, 3.64, 37.82], [2.09, 9.19, 37.88], [0.09, 4.78, 36.36], [0.1, 7.72, 36.59], [2.06, 9.29, 34.82], [0.09, 6.59, 35.17], [2.06, 6.25, 35.06], [0.08, 7.82, 33.93], [0.09, 13.54, 53.31], [2.06, 14.97, 52.25], [0.08, 12.33, 52.07], [2.07, 11.92, 52.16], [0.09, 13.44, 50.65], [0.09, 10.51, 50.76], [2.05, 12.09, 49.26], [0.06, 9.34, 49.32], [2.08, 14.88, 49.31], [0.1, 10.57, 47.9], [0.09, 13.43, 47.84], [2.05, 14.98, 46.44], [0.05, 12.21, 46.44], [2.09, 12.02, 46.44], [0.1, 13.43, 45.04], [0.09, 10.57, 44.99], [2.05, 12.12, 43.59], [0.05, 9.35, 43.59], [2.09, 14.88, 43.59], [0.1, 10.57, 42.19], [0.09, 13.43, 42.13], [2.05, 14.98, 40.73], [0.05, 12.21, 40.73], [2.09, 12.02, 40.73], [0.1, 13.47, 39.36], [0.1, 10.61, 39.25], [2.05, 12.09, 37.93], [0.04, 9.34, 37.85], [2.1, 14.9, 37.86], [0.1, 10.51, 36.39], [0.1, 13.44, 36.56], [2.08, 14.95, 34.76], [0.09, 12.28, 35.19], [2.07, 11.95, 35.1], [0.12, 13.45, 33.88], [0.09, 19.26, 53.31], [2.06, 20.69, 52.25], [0.08, 18.05, 52.07], [2.07, 17.64, 52.16], [0.09, 19.16, 50.65], [0.09, 16.23, 50.76], [2.05, 17.81, 49.26], [0.06, 15.06, 49.32], [2.08, 20.6, 49.31], [0.1, 16.29, 47.9], [0.09, 19.14, 47.84], [2.05, 20.7, 46.44], [0.05, 17.93, 46.44], [2.09, 17.74, 46.44], [0.1, 19.15, 45.04], [0.09, 16.28, 44.99], [2.05, 17.84, 43.59], [0.05, 15.07, 43.59], [2.09, 20.6, 43.59], [0.1, 16.29, 42.19], [0.09, 19.14, 42.13], [2.05, 20.7, 40.73], [0.05, 17.93, 40.73], [2.09, 17.74, 40.73], [0.1, 19.18, 39.36], [0.1, 16.32, 39.23], [2.05, 17.81, 37.95], [0.04, 15.04, 37.85], [2.08, 20.61, 37.86], [0.12, 16.2, 36.35], [0.1, 19.14, 36.57], [2.06, 20.67, 34.9], [0.07, 17.95, 35.24], [2.09, 17.65, 35.13], [0.12, 19.14, 33.9], [0.09, 2.1, 53.31], [2.06, 3.53, 52.25], [0.08, 0.89, 52.07], [2.07, 0.48, 52.16], [0.09, 2.01, 50.65], [0.09, 21.95, 50.76], [2.05, 0.66, 49.26], [0.06, 20.78, 49.32], [2.08, 3.45, 49.31], [0.1, 22.0, 47.9], [0.09, 1.99, 47.84], [2.05, 3.54, 46.44], [0.05, 0.77, 46.44], [2.09, 0.59, 46.44], [0.1, 1.99, 45.04], [0.09, 22.0, 44.99], [2.05, 0.68, 43.59], [0.05, 20.79, 43.59], [2.09, 3.45, 43.59], [0.1, 22.0, 42.19], [0.09, 1.99, 42.13], [2.05, 3.54, 40.73], [0.05, 0.77, 40.73], [2.09, 0.59, 40.73], [0.1, 2.01, 39.37], [0.1, 22.03, 39.24], [2.05, 0.68, 37.93], [0.06, 20.79, 37.86], [2.08, 3.46, 37.86], [0.09, 21.93, 36.39], [0.1, 1.98, 36.58], [2.06, 3.59, 34.68], [0.09, 0.87, 35.18], [2.06, 0.5, 35.06], [0.09, 2.1, 33.92]], "largest_force_eV_per_A": 0.038}, "notes_on_the_results": {"warnings": ["BaTiO₃'s bare levels, and so the dipole, are those of its partly filled plane, and may be far from a real surface's. So may the line-up, where the crystals hardly bond."]}, "run_times": ["structure search with the learned potential PET-MAD and D3 (240 atoms): 639 s on 16 vCPUs (AMD EPYC).", "r²SCAN+rVV10 potentials and edges of a bulk crystal in our DFT code, 2 runs (5 to 10 atoms): 7 to 8 s each on 16 vCPUs (AMD EPYC, Intel Xeon).", "HSE06 band edges of a bulk crystal in our DFT code, 2 runs (5 to 10 atoms): 6 to 13 s each on 16 vCPUs (AMD EPYC).", "r²SCAN+rVV10 relaxation of a slab in our DFT code, 3 runs (100 to 240 atoms): 131 to 2,597 s each on 16 vCPUs (AMD EPYC, Intel Xeon).", "r²SCAN+rVV10 single point of a slab in our DFT code (240 atoms): 486 s on 60 vCPUs (Intel Xeon).", "r²SCAN+rVV10 single point of a slab in our DFT code, 2 runs (100 to 140 atoms): 77 to 109 s each on 16 vCPUs (AMD EPYC)."]}